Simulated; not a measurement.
{"property": "nucleation of a metal on a surface: a small cluster, flat against heaped", "metal": "Au", "atoms": 5, "substrate": "bare RuO₂(110)", "series": ["Au clusters on bare RuO₂(110), by the number of atoms", "Clusters of 5 atoms on bare RuO₂(110), by the metal", "Clusters of 5 Au atoms, by the substrate"], "slab": "The slab was cut from the bulk crystal, with 3 trilayers. The lowest is held at the bulk's places. Its cell has 108 atoms. This slab's lowest state is magnetic in r²SCAN+rVV10, and more weakly so in RPBE, which wasn't checked against a measurement.", "method": "Plane-wave PAW DFT, with a dipole correction, a 3×3 k-mesh and 0.15 eV of Gaussian smearing, from which the energies are extrapolated to none. PBEsol (cutoff 510 eV) chose the structures. r²SCAN+rVV10 (570 eV) and RPBE (510 eV) relaxed those again wherever they give a value, with no wider search. All are on r²SCAN+rVV10's lattice. In the DFT code each final energy had a search for lower electronic states with collinear spins, which doesn't try every magnetic order. There is no spin–orbit, zero-point or thermal term, and no vibrations were calculated. The free atom is in each method's lowest state, which needn't be the real atom's.", "search": "The learned potentials PET-MAD-S v1.6.0 and PET-OMat-S v1.0.0 (with D3) and a third one relaxed 470 random, grown and altered starts, and any that split or came within 4.3 Å of its periodic image was dropped. PBEsol at 450 eV on a 2×2 k-mesh shifted off Γ began to relax 18 of their low structures, and went on with 4, of which 2 had the full settings. A potential also chose some of the relaxations' steps, but every structure here ends on DFT's own forces (at most 0.06 eV/Å, or 0.08 in the other relaxed methods). In RPBE the lone adatom is a lower one, at another site or spin than the one that is printed, from a separate search for its diffusion in the same cell. The clusters had no such search, so that is left out of the agreement on the binding's sign.", "definitions": "A cluster is heaped if an atom sits on top of others, or stands over 1.2 Å above one and clearly further from the slab, so an upright one counts. Any other is called flat, and can be tilted, puckered or even three-dimensional. Either may be a saddle. One under which a bond of the slab has parted counts apart, as reacted. Reactions, alloying and defects weren't searched for. But for their difference, the energies are of the lower of flat and heaped, and a positive binding is a gain.", "known_errors": "This method missed our own marks against measurements. In r²SCAN+rVV10, dimers' binding on metals had a median error of 47% (0.09 eV; always guessing the measured median gives 34%), too strong in 6 of 14, with the right sign in 10 of 11 changes over 0.1 eV. Lone atoms' binding, nearly all on metals, had a median error of 26% (0.53 eV; always guessing the measured median gives 15%), too strong in 21 of 26, with the right sign in 48 of 62 changes over 0.1 eV. Whether the flat cluster of six is the lower gave the observed wetting in 50 of 59 pairs, and wrongly said 'wets' in 9 and 'does not wet' in 0, while guessing that metals alone are wetted gets 50. No nitride, silica or passivated face was among these. A search of twice the effort from another seed, on 25 random pairs of this sort, ended over 0.1 eV lower for 8 of 129 structures and as much higher for 1 (by at most 1.2 eV, or 11% of that one's binding against free atoms). It found 6 forms that the first hadn't, and missed 3. With a denser mesh (and a metal one layer thicker) or a wider sheet, the binding per atom of 12 clusters of four against free atoms moved by at most 0.09 eV (2%). Heaped less flat moved by at most 0.11 eV (10% of its mean size), but for one case whose new search missed the lowest heap, by 2.0 eV.", "doubts": ["Some of these results are doubtful; see the notes after them."], "energies_eV": {"heaped less flat, for the whole cluster (positive if flat is lower)": {"PBEsol": -0.2, "r²SCAN+rVV10": 0.11, "RPBE": -0.06}, "binding per atom, against lone adatoms": {"PBEsol": 1.06, "r²SCAN+rVV10": 1.12, "RPBE": 0.73}, "binding of the last atom, against a lone adatom": {"PBEsol": 1.4, "r²SCAN+rVV10": 1.54, "RPBE": 0.98}, "energy per atom over the bulk metal": {"PBEsol": 0.8, "r²SCAN+rVV10": 0.82, "RPBE": 0.58}, "binding per atom, against free atoms": {"PBEsol": 2.94, "r²SCAN+rVV10": 3.0, "RPBE": 1.87}, "binding against two clusters, of 3 and 2 atoms": {"PBEsol": 0.93, "r²SCAN+rVV10": 1.18, "RPBE": 0.14}}, "agreement_on_the_sign": {"heaped less flat, for the whole cluster (positive if flat is lower)": "the methods disagree", "binding per atom, against lone adatoms": "all 2 methods agree"}, "structures_in_PBEsol": {"surface_cell_ang": [[11.25, 0.0], [-4.16, 10.45]], "flat": {"shape": "planar", "raised_atoms": 0, "distances_between_neighbours_ang": [2.57, 2.57, 2.74, 2.74, 2.74, 2.74], "each_atom's_nearest_in_the_slab_ang": ["Ru 2.79", "O 2.15", "O 2.15", "O 2.15", "O 2.15"], "heights_over_the_clean_slab's_highest_atom_but_H_ang": [1.43, 1.23, 1.23, 1.23, 1.23], "largest_move_of_a_slab_atom_but_H_ang": 0.2, "bader_charge_e": 0.74, "atoms'_Hirshfeld_moments_muB": [0.0, 0.0, 0.0, 0.0, 0.0], "moment_of_the_cell_muB": 1.9, "work_function_eV": 5.22, "binding_within_the_cluster_lifted_off_and_frozen_eV": 8.98, "binding_of_that_frozen_cluster_to_the_slab_eV": 5.5, "distance_to_its_periodic_image_ang": 5.8, "atoms_from_its_middle_ang": ["Au 0.00 0.00 0.16", "Au -1.28 2.42 -0.04", "Au -2.72 0.29 -0.04", "Au 1.28 -2.42 -0.04", "Au 2.72 -0.29 -0.04"], "nearest_slab_atoms_ang": ["O 4.23 0.79 -1.12", "O 0.84 -4.22 -1.12", "O -0.84 4.22 -1.12", "O -4.23 -0.78 -1.12", "O -1.95 -0.15 -2.60", "O -0.58 1.87 -2.60", "O 0.58 -1.86 -2.59", "O 1.95 0.15 -2.59", "Ru 0.00 0.00 -2.63", "Ru 2.55 -1.73 -2.51", "Ru -2.56 1.73 -2.51", "Ru -3.07 -1.74 -2.41", "Ru -0.49 -3.49 -2.41", "Ru 0.49 3.50 -2.41", "Ru 3.07 1.75 -2.41", "O 3.18 -3.62 -2.39", "O 4.54 -1.61 -2.39", "O -4.54 1.61 -2.39", "O -3.18 3.62 -2.39", "O -1.78 -2.62 -1.35", "O 1.78 2.62 -1.35"]}, "heaped": {"shape": "three-dimensional", "raised_atoms": 1, "distances_between_neighbours_ang": [2.63, 2.63, 2.68, 2.68, 2.68, 2.68, 2.93, 2.93], "each_atom's_nearest_in_the_slab_ang": ["O 2.09", "O 2.09", "O 2.09", "O 2.09", "O 4.53"], "heights_over_the_clean_slab's_highest_atom_but_H_ang": [1.3, 1.3, 1.3, 1.3, 3.12], "largest_move_of_a_slab_atom_but_H_ang": 0.18, "bader_charge_e": 0.77, "atoms'_Hirshfeld_moments_muB": [0.0, 0.0, 0.0, 0.0, 0.0], "moment_of_the_cell_muB": 3.5, "work_function_eV": 4.95, "binding_within_the_cluster_lifted_off_and_frozen_eV": 8.79, "binding_of_that_frozen_cluster_to_the_slab_eV": 5.89, "distance_to_its_periodic_image_ang": 7.4, "atoms_from_its_middle_ang": ["Au -0.47 1.91 -0.36", "Au 0.48 -1.91 -0.36", "Au -1.95 -0.26 -0.36", "Au 1.95 0.27 -0.36", "Au 0.00 0.00 1.46"], "nearest_slab_atoms_ang": ["O -0.40 -3.39 -1.54", "O -3.00 -1.63 -1.54", "O 0.40 3.39 -1.54", "O 3.00 1.63 -1.54", "Ru -1.29 0.87 -2.91", "Ru 1.29 -0.88 -2.91", "O -0.68 -1.00 -2.91", "O 0.68 1.00 -2.91", "O -3.27 0.76 -2.84", "O 1.92 -2.75 -2.84", "O 3.26 -0.77 -2.84", "O -1.92 2.75 -2.84", "Ru 1.76 2.59 -2.79", "Ru -1.76 -2.60 -2.79"]}}, "lone_adatom": {"binding_against_the_free_atom_eV": {"PBEsol": 1.88, "r²SCAN+rVV10": 1.88, "RPBE": 1.15}, "in_PBEsol": {"each_atom's_nearest_in_the_slab_ang": ["O 2.18"], "heights_over_the_clean_slab's_highest_atom_but_H_ang": [1.18], "largest_move_of_a_slab_atom_but_H_ang": 0.23, "bader_charge_e": 0.11, "atoms'_Hirshfeld_moments_muB": [0.0], "moment_of_the_cell_muB": 4.6, "work_function_eV": 5.28}}, "free_atom's_unpaired_electrons": {"PBEsol": 1.0, "r²SCAN+rVV10": 1.0, "RPBE": 1.0}, "bulk_metal_cohesive_energy_eV": {"PBEsol": 3.73, "r²SCAN+rVV10": 3.82, "RPBE": 2.46}, "clean_slab_in_PBEsol": {"work_function_eV": 5.39}, "other_runs": "Those of the lone adatom, the clean slab and the other references are in this pair's record of two atoms, and each smaller cluster's in its own.", "notes_on_the_results": {"doubts": ["The clean slab is magnetic in PBEsol, r²SCAN+rVV10 and RPBE, which may be an artefact, and the energies there include whatever of that magnetism the metal quenches."]}, "run_times": ["relaxations with a learned potential, and not DFT, 5 runs (113 atoms): 2 to 34 s each on one shared H100.", "search for a cluster's structures on the learned potential PET-MAD-S v1.6.0 (113 atoms): 1,145 s on 8 vCPUs (AMD EPYC).", "search for a cluster's structures on the learned potential PET-OMat-S v1.0.0 (113 atoms): 535 s on 8 vCPUs (Intel Xeon).", "PBEsol points of a first look at a cluster, in the DFT code, 6 runs (113 atoms): 123 to 314 s each on 16 vCPUs (AMD EPYC, AMD EPYC 9755, Intel Xeon, Intel Xeon 6975P-C).", "PBEsol points of a first look at a cluster (first steps chosen on PET-MAD-S v1.6.0, corrected to them), in the DFT code, 5 runs (113 atoms): 170 to 890 s each on 16 vCPUs (AMD EPYC, Intel Xeon).", "PBEsol points of a first look at a cluster (first steps chosen on PET-OMat-S v1.0.0, corrected to them), in the DFT code, 7 runs (113 atoms): 134 to 417 s each on 16 vCPUs (AMD EPYC, AMD EPYC 9755, Intel Xeon, Intel Xeon 6975P-C).", "PBEsol points that relax a cluster, in the DFT code (113 atoms): 148 s on 16 vCPUs (AMD EPYC).", "PBEsol points that relax a cluster (first steps chosen on PET-MAD-S v1.6.0, corrected to them), in the DFT code (113 atoms): 208 s on 16 vCPUs (AMD EPYC).", "PBEsol points that relax a cluster, with the search for lower states, in the DFT code (113 atoms): 624 s on 32 vCPUs (AMD EPYC).", "PBEsol points that relax a cluster, with the search for lower states (first steps chosen on PET-OMat-S v1.0.0, corrected to them), in the DFT code (113 atoms): 742 s on 32 vCPUs (AMD EPYC).", "r²SCAN+rVV10 points that relax a cluster, with the search for lower states, in the DFT code (113 atoms): 732 s on 32 vCPUs (AMD EPYC).", "RPBE points that relax a cluster, with the search for lower states, in the DFT code, 2 runs (113 atoms): 341 to 2,576 s each on 32 vCPUs (AMD EPYC, Intel Xeon).", "PBEsol single points of a cluster lifted off its slab, with the search for lower states, in the DFT code, 2 runs (5 atoms): 37 to 99 s each on 8 vCPUs (AMD EPYC, Intel Xeon).", "r²SCAN+rVV10 points that relax a cluster, with the search for lower states (first steps chosen on PET-OMat-S v1.0.0, corrected to them), in the DFT code (113 atoms): 670 s on 32 vCPUs (AMD EPYC).", "RPBE points that relax a cluster, with the search for lower states (first steps chosen on PET-OMat-S v1.0.0, corrected to them), in the DFT code (113 atoms): 484 s on 32 vCPUs (AMD EPYC)."]}